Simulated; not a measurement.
{"reaction": "TiCl4 + C6H5OH → Ti(OC6H5)Cl3 + HCl", "site": "C6H5OH stands for a phenolic hydroxyl. The surface is an oxidised carbon mask, or a resist.", "what": "Exchange. It breaks Ti–Cl and H–O, and makes Ti–O and H–Cl.", "about": "In area-selective deposition, unwanted growth often starts at a few sites or flaws of the surface that should stay bare. This is one first reaction at such a site, of a precursor, a fragment of one, an inhibitor, a co-reactant or a by-product. The second reactant is a small molecule that stands for one site of a surface, and its other groups only cap the bonds that would go on into the solid. It's free in the gas, so it lacks the solid's stiffness, crowding and neighbouring sites, and a cap that bends round and binds can set a value or a trend. Each molecule is taken as a monomer, though some dimerise, as many of Al's do. The entropies and rates are those of two free molecules, so they don't give a chance of sticking to a surface. The reaction was listed by rule, so the same pair may react faster in another way, and its molecules may never have been made. A complex may be held by a cap, and needn't be the lowest. Formulas show which atoms were joined at the start, and no multiple bonds.", "method": {"program": "PySCF 2.15.1, in Gaussian basis sets with density fitting. Elements beyond Kr have scalar-relativistic core potentials, and lighter ones no relativity.", "search": "The learned potential OrbMol-v2 searched each molecule's shapes, conformers and spins. It sought the path from random guesses with the bonds half made, and by drawing the free molecules together, and followed each saddle down on both sides. Isomers of one complex are taken to interconvert freely.", "structures": "The lowest few forms of each molecule and the lowest path's saddles were relaxed in ωB97X-D3(BJ), in def2-TZVP with def2-SVP on C and H. So were that path's intermediates, and the reactants' complex and the deepest one where the potential binds them by over 34 kJ/mol, in one whole spin. That functional also gave the harmonic vibrations (by finite differences), the dipoles, the Mayer bond orders and the Hirshfeld charges, whose free atoms are spherical, spin-restricted Hartree–Fock ones.", "energies": "Single points on those structures in def2-TZVPD, with no counterpoise correction. ωB97M-V is the main method, and each molecule has the spin that is lowest in it. Open shells are unrestricted, and so is a singlet saddle, pair's complex or molecule with a partly filled d shell, where ωB97X-D3(BJ) finds that lower. Those states were tested for stability only in that functional, from which the others start. The d⁰ molecules of Cr, Ru and Os were tested too, unless a doubt says otherwise, but are taken as open shells only where all four functionals prefer that by 8 kJ/mol or more, since exact exchange favours it. Other singlet molecules are restricted and untested. r²SCAN has no exact exchange, and usually puts barriers too low. Spin–orbit coupling is left out, but for the levels of free O, OH and halogen atoms, which are from separate first-order PBE0 runs in our DFT code.", "CCSD(T)": "On restricted Hartree–Fock orbitals with a frozen core, in def2-TZVPP, plus MP2's change on going to def2-QZVPP. It isn't extrapolated to a complete basis. Transition metals' outer s and p shells, and the d shells of Ga to Br and In to I, are correlated in these valence bases with no counterpoise correction, which overbinds their saddles and complexes (by up to 26 kJ/mol, or 39%, in a few tests in MP2).", "thermal_terms": "Ideal gases at 1 bar, of rigid rotors with unscaled harmonic vibrations, each in one conformer. The entropy of modes under about 100 cm⁻¹ is damped by Grimme's formula. All the methods share these terms.", "rates": "Transition-state theory from the free reactants over each saddle, with Eckart's tunnelling. That is in series with their meeting, as hard spheres 5 Å across, and with the products' parting, by detailed balance with such a meeting (or for a single product, with its falling apart at kT/h). They're forward rates, in the limit of high pressure, with any complex in a steady state. An error of 10 kJ/mol changes one eightfold at 300 °C. The shared entropies' error can be tenfold too, and isn't in the spread."}, "known_errors": ["Against measurements on small molecules, ωB97M-V missed three of our five marks. Its reaction enthalpies are off by 7 kJ/mol on average (8%) in 27 cases with no transition metal, which passed, and by 20 (24%) in 14 with one, which missed. Its 16 rates of abstraction are off threefold on average, which passed. Its 12 other rates are off twentyfold, and their changes between like cases by 106%, which missed. The worst are its only two of transition metals: Ti(NMe2)4 with NH3 is ten million times too slow, for no known reason, and Fe(CO)4 with H2, which changes spin, 20,000 times too fast. Its 20 activation energies are off by 7 kJ/mol (42%), which missed. In that order CCSD(T), which lacks that Ti case, is off by 6%, 16%, elevenfold, eightfold and 21%. Four more cases have no calculated rate. Nearly all the rates are of silanes and germanes, and none is of Mo, W, Ru, Rh or Ir, nor of an exchange between centres, a silylation, an addition to an oxo or a transfer of O.", "In 47 random cases with a rate, most of them small, a separate search from other random starts gave one over ten times higher in 1 (2%), by 300,000 times, and over ten times lower in 2.", "DFT refines only the potential's lowest saddle for a stage, unless that fails. ", "No site's model was checked against a measurement on a surface. So a small difference between two sites may be chance."], "molecules": {"TiCl4": {"spin": "singlet", "reacting_bonds": ["Ti–Cl 2.16 Å, order 1.20"], "dipole_D": 0.0, "symmetry_number": 12}, "C6H5OH": {"spin": "singlet", "reacting_bonds": ["H–O 0.96 Å, order 0.96"], "dipole_D": 1.35, "symmetry_number": 1}, "Ti(OC6H5)Cl3": {"spin": "singlet", "reacting_bonds": ["Ti–O 1.73 Å, order 1.08"], "dipole_D": 3.49, "symmetry_number": 1}, "HCl": {"spin": "singlet", "reacting_bonds": ["H–Cl 1.28 Å, order 0.99"], "dipole_D": 1.26, "symmetry_number": 1}}, "reaction_enthalpy_at_298_K_kJ_mol": {"ωB97M-V": -11.7, "PW6B95-D3(BJ)": -10.5, "PBE0-D3(BJ)": -8.8, "r²SCAN-D4": -8.8, "CCSD(T)": -14.9, "range": "6.1 kJ/mol, 56% of their mean size", "signs": "agree"}, "of_which_zero_point_kJ_mol": -12.3, "reaction_entropy_at_298_K_J_mol_K": 4.6, "ωB97M-V_reaction_free_energy_at_1_bar_kJ_mol": {"100 °C": -12.5, "200 °C": -11.7, "300 °C": -10.8, "400 °C": -9.9}, "paths": [{"whole_spin": "singlet", "tries": 240, "path": "The lowest found. A lower one may exist.", "stages": [{"saddle_between": "the reactants' complex and the products' complex, by descents on the potential, whose saddle is like this one", "imaginary_mode_cm-1": "887i", "enthalpy_over_the_free_reactants_at_298_K_kJ_mol": {"ωB97M-V": 32.5, "PW6B95-D3(BJ)": 33.2, "PBE0-D3(BJ)": 26.2, "r²SCAN-D4": 22.3, "range": "10.9 kJ/mol, 38% of their mean size", "signs": "agree"}, "of_which_zero_point_kJ_mol": -12.3, "entropy_at_298_K_J_mol_K": -160.9, "parting": ["Ti–Cl 2.63 Å, order 0.52", "H–O 1.27 Å, order 0.32"], "forming": ["Ti–O 1.91 Å, order 0.69", "H–Cl 1.49 Å, order 0.58"], "charge_on_the_first_reactants_atoms_e": -0.08, "structure_Å": "Ti 0.00 0.00 0.00; Cl -0.78 -0.16 2.02; Cl -2.34 -0.81 -0.89; Cl 2.14 0.04 0.38; Cl -0.31 1.95 -0.90; O 0.16 -1.49 -1.19; H -1.10 -1.47 -1.36; C 1.13 -1.94 -2.07; C 1.68 -1.06 -3.01; H 1.34 -0.02 -3.04; C 2.65 -1.54 -3.89; H 3.08 -0.86 -4.63; C 3.06 -2.87 -3.83; H 3.82 -3.24 -4.53; C 2.51 -3.73 -2.89; H 2.83 -4.78 -2.84; C 1.54 -3.27 -2.00; H 1.09 -3.93 -1.24"}]}], "rates": {"°C": [100, 200, 300, 400], "log10_rate_constant_cm3_per_molecule_and_s": {"ωB97M-V": [-19.3, -18.4, -17.7, -17.2], "PW6B95-D3(BJ)": [-19.4, -18.4, -17.8, -17.3], "PBE0-D3(BJ)": [-18.4, -17.7, -17.1, -16.8], "r²SCAN-D4": [-17.9, -17.2, -16.8, -16.5], "range": [1.5, 1.2, 1.0, 0.8]}, "ωB97M-V_log10_chance_per_collision": [-9.7, -8.9, -8.3, -7.8], "ωB97M-V_limited_at_300_°C_by": "a saddle", "ωB97M-V_tunnelling_factor_at_the_highest_saddle": [1.7, 1.4, 1.3, 1.2]}, "run_times": ["search over shapes, conformers and spins, with the learned potential OrbMol-v2, 4 runs (2 to 16 atoms): 10 to 50 s each on 4 vCPUs (AMD EPYC, Intel Xeon).", "ωB97X-D3(BJ) relaxations and vibrations, and single points in four functionals, in PySCF, 2 runs (5 to 16 atoms): 186 to 1,396 s each on 8 vCPUs (AMD EPYC).", "ωB97X-D3(BJ) relaxations and vibrations, and single points in four functionals, in PySCF, 2 runs (2 to 13 atoms): 8 to 454 s each on 4 vCPUs (AMD EPYC, Intel Xeon).", "search for a reaction's path, with the learned potential OrbMol-v2, 2 runs (18 atoms): 408 to 1,117 s each on 16 vCPUs (AMD EPYC, Intel Xeon).", "ωB97X-D3(BJ) saddle search and vibrations, and single points in four functionals, in PySCF (18 atoms): 1,733 s on 16 vCPUs (AMD EPYC).", "CCSD(T) in a triple-zeta basis, and MP2 in that and a quadruple-zeta one, in PySCF (5 atoms): 423 s on 8 vCPUs (AMD EPYC).", "CCSD(T) in a triple-zeta basis, and MP2 in that and a quadruple-zeta one, in PySCF (13 atoms): 643 s on 16 vCPUs (AMD EPYC).", "CCSD(T) in a triple-zeta basis, and MP2 in that and a quadruple-zeta one, in PySCF (16 atoms): 5,671 s on 32 vCPUs (AMD EPYC).", "CCSD(T) in a triple-zeta basis, and MP2 in that and a quadruple-zeta one, in PySCF (2 atoms): 4 s on 4 vCPUs (AMD EPYC)."]}